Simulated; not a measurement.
{"property": "the segregation of a surface solute to a step, and its effect on the step's energy", "crystal": "fcc Cu", "terrace": "(111)", "step": "the A step (close-packed, with a square microfacet)", "guest": "W", "series": ["Solutes at the A step (close-packed, with a square microfacet) on Cu(111), by the guest", "W as a solute at steps, by the surface and its step"], "method": "Plane-wave PAW DFT in VASP 6.6.1, in r²SCAN+rVV10, PBEsol and RPBE, with the datasets Cu and W_sv (made for PBE), a cutoff of 400 eV and 0.3 eV of first-order Methfessel–Paxton smearing, from which the energies are extrapolated to none. In rVV10, b is 11.95. PBEsol relaxed the atoms, keeping their symmetry, until no force passed 0.018 eV/Å, with rough real-space projectors and 8 k-points in the whole zone. Each method's energy is a single point on that structure, stretched to the method's own bulk lattice, on 21 k-points in PBEsol and as dense a mesh in the others. The guest began with 6 μB (shared over all its dataset's valence electrons) in every run, with collinear spins, from a density without spin. The guest's moment is that within its PAW sphere. There is no spin–orbit, zero-point or thermal term. No reconstruction was tried, though some real faces and edges have one. The slab is a (557) vicinal face of 84 atoms, about 5 layers thick with its lowest 42 atoms held, whose terraces are 12.4 Å wide. It has one guest in each 7.6 Å along the steps. All sites share that cell and k-mesh, and the single points have a dipole correction.", "definitions": "The guest took the place of one Cu atom in the top layer: in the terrace's middle, in the step's edge, or in its foot, which is the lower terrace's first bare row. It was also added against the step, where the next row would begin, and in each sort of hollow in the terrace's middle. Those slabs have one more Cu atom, which is counted at the bulk metal's energy, as if it came from a kink. Deeper sites, kinks and pairs of guests weren't tried, and any of them may lie lower. The binding is the lowest energy in the terrace's middle less the lowest at the step, so a positive one means that the guest gathers at steps. The ratio of occupancies is the Boltzmann factor of that alone, for dilute guests in equilibrium. The change in the step's energy is for moving one guest from the terraces to each 7.6 Å of step. Distances are PBEsol's, with the edge and the terrace's plane taken at the unrelaxed sites, and neighbours' coordinates are along the step, across it towards the lower terrace, and up from the terrace. A change in the work function is from the clean slab's, is converged only to about 0.04 eV, and is left out where a run's density hadn't settled enough for that.", "known_errors": "This method missed our check against 30 observations of whether a guest gathers at steps, which asked it to beat always guessing steps. The sign of r²SCAN+rVV10's binding was right in 27 of the 29 that it was run on, and PBEsol's and RPBE's in 28 of 30, exactly as many as by that guess. Every wrong sign was that of a binding within about 0.06 eV of zero, and r²SCAN+rVV10's for Fe in Pt compared unlike magnetic states. The test is weak: only two of the observed guests stay on terraces, several were seen as rows and not as single atoms, and it doesn't test the binding's size. Those counts are for our usual k-mesh. On a denser one, r²SCAN+rVV10's binding of S on Cu(100) goes from just under zero to 0.02 eV, which makes that sign wrong too. The cell's size is the largest numerical error that we found. In PBEsol tests of guests on Cu, Mo and Ru, terraces about 1.5 times as wide moved the binding by 0.01 to 0.12 eV, which is 5 to 40% of those over 0.1 eV. From five to seven layers, that of Cu in Mo ranged from 0.30 to 0.35 eV. From five to eight, that of In in Cu fell from 0.13 to 0.09 eV, though on a denser k-mesh only from 0.11 to 0.10. Denser meshes moved four guests' bindings by at most 0.02 eV (17%), but that of S on a thinner slab of Cu(100) from 0.03 to 0.06 eV. For 40 guests on Cu and Ag that we chose for their sensitivity to the mesh, one 1.4 times as dense each way as our usual one moved the bindings by a median of 0.03 eV and by at most 0.05 eV, and those over 0.1 eV by 4 to 30%. On Al, a mesh 1.7 times as dense each way as our usual one moved them by up to 0.05 eV, which took that of Ag from 0.25 to 0.20 eV (20%). Relaxing in each method moved those of In and O on Cu, which have no spin, by under 0.01 eV (5%). In r²SCAN+rVV10 it lowered that of Mo in Cu, whose moment differs between methods, by 0.03 eV (19%). Randomly moved starts found no lower site in four cases.", "binding_to_the_step_eV": {"r²SCAN+rVV10": 0.28, "PBEsol": 0.27, "RPBE": 0.25}, "agreement": "The methods agree on its sign, and their range is 13% of their mean.", "energies_relative_to_that_in_the_terrace_eV": {"in the edge": {"r²SCAN+rVV10": 0.63, "PBEsol": 0.76, "RPBE": 0.67}, "in the foot": {"r²SCAN+rVV10": -0.28, "PBEsol": -0.27, "RPBE": -0.25}, "added against the step": {"r²SCAN+rVV10": 1.31, "PBEsol": 1.59, "RPBE": 1.35}, "added on the terrace": {"r²SCAN+rVV10": 2.44, "PBEsol": 2.91, "RPBE": 2.35}}, "lowest_at_the_step": {"r²SCAN+rVV10": "in the foot", "PBEsol": "in the foot", "RPBE": "in the foot"}, "check_of_the_k_mesh": "On the relaxations' mesh, which is about 1.5 times as coarse each way, PBEsol's binding changes by +9 meV (3%), and its energies relative to the terrace by up to 78 meV.", "log10_of_the_ratio_of_the_best_step_site's_occupancy_to_the_best_terrace_site's": {"25 °C": {"r²SCAN+rVV10": 4.8, "PBEsol": 4.6, "RPBE": 4.2}, "200 °C": {"r²SCAN+rVV10": 3.0, "PBEsol": 2.9, "RPBE": 2.7}, "400 °C": {"r²SCAN+rVV10": 2.1, "PBEsol": 2.0, "RPBE": 1.9}}, "change_in_the_step's_energy_at_this_coverage_meV_per_ang": {"r²SCAN+rVV10": -37, "PBEsol": -36, "RPBE": -32}, "clean_step_energy_from_thicker_slabs_meV_per_ang": {"r²SCAN+rVV10": 132, "PBEsol": 125, "RPBE": 91}, "second_start_of_the_spin": "Where the guest kept a moment in r²SCAN+rVV10, that method began again from PBEsol's magnetic state, and the lower end counts. The two ends agreed within 0.01 eV.", "sites": [{"site": 1, "place": "in the terrace", "nearest_atoms": "3 Cu beneath the surface at 2.52 Å and 6 Cu of the terrace at 2.53 to 2.54 Å", "above_the_terrace's_plane_ang": -0.04, "energy_relative_to_that_in_the_terrace_eV": {"r²SCAN+rVV10": 0.0, "PBEsol": 0.0, "RPBE": 0.0}, "change_in_the_work_function_eV": {"PBEsol": 0.07}, "moment_muB": {"r²SCAN+rVV10": 0.4, "PBEsol": 0.0, "RPBE": 0.3}, "neighbours_from_the_guest_ang": ["Cu -1.27 -0.74 -2.05", "Cu 0.00 1.47 -2.05", "Cu 1.27 -0.74 -2.05", "Cu -1.28 2.19 0.06", "Cu 1.28 2.19 0.06", "Cu 2.54 -0.01 0.07", "Cu -2.54 -0.01 0.07", "Cu -1.28 -2.19 0.07", "Cu 1.28 -2.19 0.07"]}, {"site": 2, "place": "in the edge", "nearest_atoms": "2 Cu beneath the surface at 2.49 Å, 1 Cu of the foot at 2.49 Å, 2 Cu of the terrace at 2.53 Å and 2 Cu of the edge at 2.55 Å", "beyond_the_edge_ang": -0.03, "above_the_edge_ang": -0.12, "energy_relative_to_that_in_the_terrace_eV": {"r²SCAN+rVV10": 0.63, "PBEsol": 0.76, "RPBE": 0.67}, "change_in_the_work_function_eV": {"PBEsol": 0.03}, "moment_muB": {"r²SCAN+rVV10": 1.6, "PBEsol": 0.8, "RPBE": 1.7}, "neighbours_from_the_guest_ang": ["Cu 1.28 -0.68 -2.02", "Cu -1.28 -0.68 -2.02", "Cu 0.00 1.56 -1.94", "Cu 1.26 -2.20 0.10", "Cu -1.26 -2.20 0.10", "Cu 2.55 -0.09 0.05", "Cu -2.55 -0.09 0.05"]}, {"site": 3, "place": "in the foot", "nearest_atoms": "1 Cu of the edge at 2.51 Å, 2 Cu of the foot at 2.54 Å, 2 Cu of the terrace at 2.54 Å and 5 Cu beneath the surface at 2.59 to 2.62 Å", "beyond_the_edge_ang": 1.51, "above_the_edge_ang": -1.94, "energy_relative_to_that_in_the_terrace_eV": {"r²SCAN+rVV10": -0.28, "PBEsol": -0.27, "RPBE": -0.25}, "change_in_the_work_function_eV": {"PBEsol": 0.09}, "moment_muB": {"r²SCAN+rVV10": 0.3, "PBEsol": 0.0, "RPBE": 0.3}, "neighbours_from_the_guest_ang": ["Cu 0.00 -1.65 1.90", "Cu 1.27 2.19 -0.11", "Cu -1.27 2.19 -0.11", "Cu 2.54 0.02 -0.08", "Cu -2.54 0.02 -0.08", "Cu 1.27 -2.25 -0.17", "Cu -1.27 -2.25 -0.17", "Cu 0.00 1.41 -2.19", "Cu 1.26 -0.77 -2.17", "Cu -1.26 -0.77 -2.17"]}, {"site": 4, "place": "added against the step", "nearest_atoms": "2 Cu of the foot at 2.44 Å, 1 Cu of the terrace at 2.49 Å and 2 Cu of the edge at 2.50 Å", "beyond_the_edge_ang": 2.1, "above_the_edge_ang": -0.14, "energy_relative_to_that_in_the_terrace_eV": {"r²SCAN+rVV10": 1.31, "PBEsol": 1.59, "RPBE": 1.35}, "change_in_the_work_function_eV": {"PBEsol": -0.19}, "moment_muB": {"r²SCAN+rVV10": 2.2, "PBEsol": 1.5, "RPBE": 2.1}, "neighbours_from_the_guest_ang": ["Cu 1.33 -0.60 -1.95", "Cu -1.33 -0.60 -1.95", "Cu 0.00 1.59 -1.91", "Cu 1.28 -2.15 0.06", "Cu -1.28 -2.15 0.06"]}, {"site": 5, "place": "added on the terrace", "nearest_atoms": "4 Cu of the terrace at 2.37 to 2.67 Å", "above_the_terrace's_plane_ang": 1.78, "energy_relative_to_that_in_the_terrace_eV": {"r²SCAN+rVV10": 2.44, "PBEsol": 2.91, "RPBE": 2.35}, "change_in_the_work_function_eV": {"PBEsol": -0.51}, "moment_muB": {"r²SCAN+rVV10": 2.7, "PBEsol": 2.3, "RPBE": 2.7}, "neighbours_from_the_guest_ang": ["Cu -1.39 0.00 -1.92", "Cu 1.39 0.00 -1.92", "Cu 0.00 -2.09 -1.64", "Cu 0.00 2.08 -1.67"]}, {"site": 6, "place": "added on the terrace, in an hcp hollow", "nearest_atoms": "3 Cu of the terrace at 2.41 to 2.42 Å", "above_the_terrace's_plane_ang": 1.8, "energy_above_this_place's_lowest_in_the_relaxations_eV": {"PBEsol": 0.04}, "moment_muB": {"PBEsol": 2.4}}], "clean_slab_in_PBEsol": {"work_function_eV": 4.79, "atom_of_the_terrace": {"neighbours_within_3.0_ang": 9, "filled_d_states'_centre_relative_to_the_Fermi_level_eV": -2.6}, "atom_of_the_foot": {"neighbours_within_3.0_ang": 10, "filled_d_states'_centre_relative_to_the_Fermi_level_eV": -2.67}, "atom_of_the_edge": {"neighbours_within_3.0_ang": 7, "filled_d_states'_centre_relative_to_the_Fermi_level_eV": -2.42}}, "bulk_lattices_ang": {"r²SCAN+rVV10": {"a": 3.571}, "PBEsol": {"a": 3.57}, "RPBE": {"a": 3.677}}, "run_times": ["r²SCAN+rVV10 fit of a bulk lattice, in VASP (1 atoms): 269 s on 16 vCPUs (AMD EPYC).", "PBEsol fit of a bulk lattice, in VASP (1 atoms): 50 s on 16 vCPUs (AMD EPYC).", "RPBE fit of a bulk lattice, in VASP (1 atoms): 55 s on 16 vCPUs (AMD EPYC).", "PBEsol relaxation of a slab, in VASP (28 atoms): 550 s on 16 vCPUs (AMD EPYC).", "PBEsol relaxation of a slab, in VASP, 6 runs (84 to 85 atoms): 2,278 to 3,952 s each on 32 vCPUs (AMD EPYC, Intel Xeon).", "PBEsol relaxation of a slab, in VASP, which ended unfinished (85 atoms): 7,922 s on 32 vCPUs (AMD EPYC).", "PBEsol single point of a slab, in VASP, 7 runs (84 to 85 atoms): 830 to 4,206 s each on 32 vCPUs (AMD EPYC, Intel Xeon).", "r²SCAN+rVV10 single point of a slab, in VASP, 10 runs (84 to 85 atoms): 2,624 to 3,735 s each on 32 vCPUs (AMD EPYC, Intel Xeon).", "RPBE single point of a slab, in VASP, 5 runs (84 to 85 atoms): 2,350 to 4,993 s each on 32 vCPUs (AMD EPYC, Intel Xeon)."]}